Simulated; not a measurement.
{"formula": "Ra2H2Te", "space_group": "I4/mmm", "property": "phonon spectrum", "method": {"name": "harmonic phonons by finite displacements in r²SCAN+rVV10", "program": "The DFT code for the forces and phonopy 4.13 for the interpolation, with our own scripts for the force constants and sums", "known_error": "In our tests of r²SCAN on insulators without moments, the highest optical frequency at Γ, without any longitudinal shift, was typically 1.3% from the measured one (91 crystals) and the entropy at 298 K 1.2% (62), with nine in ten within about 6 and 4%, but one soft polar mode was 30% too low."}, "notes": ["The force constants are from frozen waves at 10 distinct wavevectors, on a superlattice that is at least 12 Å across.", "The LO–TO splitting is from Born charges and ε∞ found by perturbation theory with r²SCAN.", "The optical frequencies at Γ are without the shift of the longitudinal modes.", "The sums over the modes are given whether or not the crystal survives to each temperature, and leave out anharmonicity and thermal expansion.", "An instability between the calculated wavevectors could be missed, as could a weak one to a uniform strain.", "The Debye temperature is that of a Debye spectrum with the same mean frequency, and can lie far from the usual one, which rests on the sound waves.", "The dispersion's lines are in the reciprocal axes of the conventional cell, and run from Γ up to the wave that doubles the primitive cell. A point with * is interpolated, which is least sure for the lowest branches, and can make a real mode imaginary. At ζ = 0 the longitudinal modes have their shift for that direction.", "Wavevectors q are in the reciprocal axes of the conventional cell.", "The vibrations are calculated without spin–orbit coupling, which can shift them with such heavy atoms.", "The remaining notes are on the crystal's structure and ground state.", "Nearly all the compounds of Ra from which the hull is built are copies of like elements' compounds, so a missing competing phase is likelier than usual.", "The gap in r²SCAN+rVV10 is typically 20 to 30% too narrow, by our tests.", "With spin–orbit coupling a gap in r²SCAN+rVV10 is usually too narrow, so it needn't be nearer the real one than the gap without."], "structure": {"cell": {"a": 4.5, "c": 14.289}, "sites": [["Ra", "4e", 0, 0, 0.36], ["H", "4d", 0, 0.5, 0.25], ["Te", "2a", 0, 0, 0]], "relaxed_in": "r²SCAN+rVV10", "starting_structure": "a guess, made by putting other elements into another crystal's structure, with its cell estimated from like compounds, by learned potentials and a fit to DFT's volumes"}, "values": {"has_imaginary_modes": false, "highest_frequency_cm-1": 948, "optical_frequencies_at_gamma_cm-1": [59, 59, 72, 78, 78, 91, 678, 678, 725, 777, 777, 795], "highest_longitudinal_frequency_at_gamma_cm-1": 948, "frequencies_at_zone_boundary_cm-1": {"q = (0, 0, 1)": [31, 31, 44, 44, 51, 62, 81, 81, 106, 680, 680, 721, 776, 776, 947], "q = (1/2, 0, 1/2)": [46, 48, 48, 50, 67, 69, 82, 93, 99, 729, 731, 733, 739, 790, 801], "q = (1/2, 1/2, 0)": [47, 61, 63, 67, 69, 77, 83, 93, 96, 674, 674, 702, 703, 844, 865]}, "dispersion_cm-1": {"(ζ, 0, 0)": {"ζ = 0": [0, 0, 0, 59, 59, 72, 77, 91, 98, 678, 725, 777, 777, 793, 795], "ζ = 1/4*": [27, 29, 53, 55, 63, 75, 75, 81, 103, 696, 720, 756, 768, 797, 805], "ζ = 1/2": [40, 46, 50, 57, 66, 69, 81, 91, 100, 731, 733, 733, 733, 794, 798], "ζ = 3/4*": [32, 36, 48, 50, 65, 76, 78, 88, 95, 691, 720, 751, 764, 775, 836], "ζ = 1": [31, 31, 44, 44, 51, 62, 81, 81, 106, 680, 680, 721, 776, 776, 947]}, "(ζ, ζ, 0)": {"ζ = 0": [0, 0, 0, 59, 59, 72, 77, 91, 98, 678, 725, 777, 777, 793, 795], "ζ = 1/8*": [21, 25, 36, 59, 63, 71, 80, 85, 99, 676, 722, 765, 768, 805, 805], "ζ = 1/4": [37, 44, 60, 61, 69, 72, 78, 87, 96, 673, 715, 732, 746, 825, 831], "ζ = 3/8*": [44, 57, 64, 64, 66, 80, 85, 91, 92, 673, 693, 706, 717, 839, 855], "ζ = 1/2": [47, 61, 63, 67, 69, 77, 83, 93, 96, 674, 674, 702, 703, 844, 865]}, "(0, 0, ζ)": {"ζ = 0": [0, 0, 0, 59, 59, 77, 77, 91, 99, 678, 678, 725, 777, 777, 948], "ζ = 1/4*": [9, 9, 15, 57, 57, 78, 78, 87, 101, 678, 678, 724, 777, 777, 947], "ζ = 1/2": [19, 19, 29, 53, 53, 79, 80, 80, 104, 679, 679, 723, 777, 777, 947], "ζ = 3/4*": [27, 27, 42, 47, 47, 69, 81, 81, 106, 679, 679, 721, 776, 776, 947], "ζ = 1": [31, 31, 44, 44, 51, 62, 81, 81, 106, 680, 680, 721, 776, 776, 947]}}, "density_of_states": {"bin_width_cm-1": 50, "percent_of_modes": [13, 46, 1, 0, 0, 0, 0, 0, 0, 0, 0, 0, 0, 7, 16, 7, 9, 1, 0]}, "mean_frequency_cm-1": 341, "mean_frequency_by_element_cm-1": {"Ra": 63, "H": 751, "Te": 76}, "debye_temperature_of_the_mean_frequency_K": 654, "widest_gap_cm-1": 566, "branch_groups": [{"branches": 9, "range_cm-1": [0, 106], "kinetic_energy_percent": {"Ra": 67, "Te": 33}}, {"branches": 6, "range_cm-1": [672, 948], "kinetic_energy_percent": {"H": 100}}], "zero_point_energy_meV_per_atom": 63.4, "vibrational_free_energy_meV_per_atom": {"50 K": 62, "100 K": 55, "200 K": 32, "298 K": 0, "600 K": -131, "1000 K": -359}, "vibrational_entropy_J_per_K_mol_atoms": {"50 K": 8.3, "100 K": 17.0, "200 K": 27.3, "298 K": 34.1, "600 K": 48.6, "1000 K": 60.6}, "isochoric_heat_capacity_J_per_K_mol_atoms": {"50 K": 11.0, "100 K": 13.8, "200 K": 16.0, "298 K": 18.5, "600 K": 22.6, "1000 K": 24.0}, "isochoric_specific_heat_at_298_K_J_per_g_K": 0.159, "mean_on_site_force_constant_N_per_m": {"Ra": 66, "H": 34, "Te": 47}, "rms_displacement_along_one_axis_at_298_K_Å": {"Ra": 0.114, "H": 0.175, "Te": 0.119}, "rms_displacement_along_one_axis_at_0_K_Å": {"Ra": 0.037, "H": 0.151, "Te": 0.044}, "rms_displacement_by_axis_at_298_K_Å": {"Ra": {"c": 0.118, "perpendicular to c": 0.112}, "H": {"c": 0.177, "perpendicular to c": 0.174}, "Te": {"c": 0.138, "perpendicular to c": 0.108}}}, "ground_state": {"method": "r²SCAN+rVV10", "program": "dft", "energy_above_hull_meV_per_atom": 0, "magnetic_order": "none"}, "notes_on_the_results": {"notes": ["The zone's boundary is listed only where a wave doubles the cell. The softest mode there has 100% of its kinetic energy on Ra, and moves the atoms mostly perpendicular to c."]}, "run_times": {"this_property": ["r²SCAN+rVV10 single point, 7 runs (5 atoms, 256 k-points): 39 s to 3.7 min each on 4 vCPUs (Intel Xeon), summing to 16 min.", "r²SCAN+rVV10 single point, 29 runs: from 42 s (10 atoms, 128 k-points) to 5.8 min (20 atoms, 64 k-points) on 16 vCPUs, summing to 73 min.", "r²SCAN DFPT permittivity and Born charges with their ground state (5 atoms, 100 k-points, 240-point k-mesh for the field's response in a reduced basis, 1,152-point k-mesh for the sum of the electric susceptibility): 3.5 min on 4 vCPUs (Intel Xeon).", "phonopy, phonon spectrum and thermal properties from given force constants (5 atoms): 3 s on 4 vCPUs (AMD EPYC).", "phonopy, phonon density of states from given force constants (5 atoms): 3 s on 4 vCPUs (AMD EPYC).", "phonopy, phonon dispersion from given force constants (5 atoms): 3 s on 4 vCPUs (AMD EPYC).", "Together these used 21 vCPU-hours."]}}